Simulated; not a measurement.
{"series": "Thermal ALD from RuO4 and Al(CH3)2Cl and then H2", "what_changes": "the film or its face", "about": "These values are gathered from the members' own records, and the series may have further members that aren't given here. A pair of members is compared in the methods that have both. The methods disagree on it if two put it in opposite orders, each by more than any stated margin, and it's otherwise too close to tell if one is within that margin. Signs are counted likewise. A percentage is null where the mean size is within the margin. Agreement between methods doesn't show that they're right.", "quantities": [{"quantity": "the width of the film's window of self-limited growth up to 400 °C, in K (25 for each temperature in it)", "methods_and_checks": ["Our own mean-field simulations of thermal ALD on one face of the film, every 25 °C from 50 to 650 °C, with rate constants from plane-wave DFT: rev-vdW-DF2's structures and vibrations, and each functional's single points. Doses are 10 Pa of the precursor for 2 s and 100 Pa of each co-reactant for 10 s. optB88-vdW is close kin to rev-vdW-DF2, and RPBE has no dispersion, which can give a molecule a false barrier to landing. The model has only the film's own surface and buries free carbon only where a quantity says so, so it can miss the decomposition that ends a real window. It assumes that by-products never return, so that an uphill cycle can run, that a dose of Si or B limits itself, and that just one layer of a compound film can react in a cycle, and mixes freely. It also assumes that H and a co-reactant's own species don't crowd the precursor's, though in DFT's layers they do. Many windows rest on that, so a note gives rev-vdW-DF2's value with shared crowding where it differs. Each cycle has its own list of steps, whose choice can change a carbon-bearing precursor's growth hundreds of times, and decide whether there is any. A full layer can jam, since a step's products need their whole size in it, which can give a false lack of growth. Growth can be very sensitive to those sizes: making one residue 7% smaller cut one cycle's a hundredfold, and giving fragments that differ only in H their own sizes, in place of one, moved some onsets by over 200 K, in several functionals alike. Growth counts as the film's where it's near its composition, the precursor doesn't go on depositing with its residues, and no one foreign solid stays favoured, with over one atom a nm² of its foreign elements on the face, through all the doses (in unlimited growth, the precursor's) of the last cycle, or of most of the last ones where they swing. One usually is after some dose, so a real film may be impure. Growth doesn't count as self-limited where a longer dose of the precursor, or of a co-reactant with Al or Zn, was found to raise the deposit steeply, to several layers. All four functionals put every checked deposition from a halide, a carbonyl or RuO4 too far uphill, by about half of its enthalpy's mean size, so a lack of growth, or etching, may be false even where they agree. This model missed our pass mark against published processes (70% of each outcome right, and temperatures within 50 K, better than guessing their median and 75% in order). So did an earlier version, whose cases guided its changes. It ran at its own doses, on flat faces, and is fitted to no case, but wasn't built blind to any. Growth counted, self-limited or not, at any temperature that the paper tried, unless one foreign solid stayed favoured. The figures are rev-vdW-DF2's. Its new cases are too few for a pass. Of 6 processes that grew the metal, it grew it in 3, but all of those are just old cases with one more dose. In 6 that grew an oxide or a nitride, it grew no metal, but nothing else either. For 7 precursors, its temperatures of decomposition were a mean 219 K from the published ones (42% of the absolute temperature; +162 K with its sign), or 120 K (23%; +40 K) if their carbon can become graphite, against 85 K for guessing their median. Many of the published ones are only upper bounds, and one is disputed. On the old cases, which are no test of the changes, it grew the metal in 19 of the 24 that did (RPBE in 4, and rev-vdW-DF2 in 2 if every adsorbate crowds every other), and wrongly in 3 of the 11 that didn't. It was off by 78 K (16%; +58 K) in 18 lowest reported temperatures of growth, against 47 K for guessing, and by 267 K (50%; +255 K) in 8 of decomposition, or 126 K (24%; +37 K) with graphite, against 86 K. Temperatures outside 50 to 650 °C count as those ends, and without graphite 9 of the 15 precursors didn't decompose below 650 °C. Most of the processes that grew the metal burn the ligands of Ru, Rh or Ir, and none confirms the model's growth from a chloride, or of a silicide or an aluminide. The model also missed our pass mark on published processes for Co, Cu, Ni, Pt, W and four nitrides, with no silicide or aluminide among them. They were listed beforehand, but the model was then changed after runs on closely related cycles, and a few weren't calculated. In rev-vdW-DF2 it grew the metal in 13 of 15 that did (7 if every adsorbate crowds every other, and 4 in RPBE), though two of those were only a Cu precursor's own decomposition. The count stayed at 13 until more of nitrogen's steps were added, which made it 14, but that came after these results had been seen, so the gain is no test. It grew the metal in just 2 of 12 more that had been set aside as poorer tests. It grew a conducting nitride in 2 of 10 that did, and only from 450 °C. Of 28 that gave an oxide, another nitride or nothing, it wrongly grew the conductor in 11 (4 with that crowding), and nothing in 14. With O₂ or O₃ as the only co-reactant, all 12 processes of Co, Cu, Ni and W really gave oxides, but it gave the metal in 7. It was off by a mean 122 K (23% of the absolute temperature; +89 K with its sign) in 11 lowest reported temperatures of growth, most of all on the nitrides, against 79 K for guessing their median. In 11 temperatures of decomposition, many only bounds and none on Cu or Ni, it was off by 264 K (51%; +264 K), or 135 K (26%; +84 K) with graphite, against 66 K. Those figures count as 650 °C the 2 that didn't grow below that, and the 7 that didn't decompose (1 with graphite)."], "members": [{"member": "RuAl(100)", "note": "RuO3 leaves as fast as its vapour pressure in the model allows at 425 to 475 °C in rev-vdW-DF2. That rate is an upper bound, and the pressure can be several powers of ten off, so any etching, onset or end of growth there is unsure. Near or below the simulated amounts of O*, DFT's layers rebuild the face or react, so their saturation is unsure, and a real face may go on reacting.", "rev-vdW-DF2": 0.0, "r²SCAN+rVV10": 0.0, "optB88-vdW": 0.0, "RPBE": 0.0}, {"member": "RuAl(110)", "note": "RuO3 leaves as fast as its vapour pressure in the model allows at 425 to 450 °C in rev-vdW-DF2; 625 to 650 °C in r²SCAN+rVV10; 450 to 475 and 525 °C in optB88-vdW. That rate is an upper bound, and the pressure can be several powers of ten off, so any etching, onset or end of growth there is unsure. At 275, 400 and 500 °C in rev-vdW-DF2; 300 to 325 °C in r²SCAN+rVV10; 600 °C in optB88-vdW the cycles don't settle, but swing, and their mean is given. Such swings need the model's uniform layer, and may not be real. In rev-vdW-DF2 at 275 to 400 °C a dose converts or removes nearly all of the main solid in the one layer within reach, so with a deeper reach it might go on. Near or below the simulated amounts of O*, DFT's layers rebuild the face or react, so their saturation is unsure, and a real face may go on reacting.", "rev-vdW-DF2": 0.0, "r²SCAN+rVV10": 0.0, "optB88-vdW": 0.0, "RPBE": 0.0}], "agreement": {"margin": 25.0, "all methods but RPBE": {"on_each_member's_sign": {"agree": 0, "disagree": 0, "too_close_to_tell": 2}, "on_each_pair's_order": {"agree": 0, "disagree": 0, "too_close_to_tell": 1}}, "all methods": {"on_each_member's_sign": {"agree": 0, "disagree": 0, "too_close_to_tell": 2}, "on_each_pair's_order": {"agree": 0, "disagree": 0, "too_close_to_tell": 1}}, "r²SCAN+rVV10 against rev-vdW-DF2": {"on_each_member's_sign": {"agree": 0, "disagree": 0, "too_close_to_tell": 2}, "on_each_pair's_order": {"agree": 0, "disagree": 0, "too_close_to_tell": 1}, "mean_difference": 0.0, "mean_absolute_difference_as_percent_of_the_mean_size": null, "mean_absolute_difference_in_changes_between_members_as_percent_of_their_mean_size": null}, "optB88-vdW against rev-vdW-DF2": {"on_each_member's_sign": {"agree": 0, "disagree": 0, "too_close_to_tell": 2}, "on_each_pair's_order": {"agree": 0, "disagree": 0, "too_close_to_tell": 1}, "mean_difference": 0.0, "mean_absolute_difference_as_percent_of_the_mean_size": null, "mean_absolute_difference_in_changes_between_members_as_percent_of_their_mean_size": null}, "RPBE against rev-vdW-DF2": {"on_each_member's_sign": {"agree": 0, "disagree": 0, "too_close_to_tell": 2}, "on_each_pair's_order": {"agree": 0, "disagree": 0, "too_close_to_tell": 1}, "mean_difference": 0.0, "mean_absolute_difference_as_percent_of_the_mean_size": null, "mean_absolute_difference_in_changes_between_members_as_percent_of_their_mean_size": null}}}]}